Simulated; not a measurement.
{"formula": "Ba7Nb(BO3)6", "space_group": "R-3", "property": "phonon spectrum", "method": {"name": "harmonic phonons by finite displacements in r²SCAN", "program": "The DFT code for the forces and phonopy 4.13 for the interpolation, with our own scripts for the force constants and sums", "known_error": "In our tests of r²SCAN on magnetic insulators, mostly with a U, the highest optical frequency at Γ, without any longitudinal shift, was typically 1% from the measured one and at worst 35% (17 crystals), and the entropy, which lacks the spins' part, up to 22% too low (4)."}, "notes": ["The force constants are from frozen waves at 4 distinct wavevectors, on a superlattice that is at least 16 Å across.", "The LO–TO splitting is from Born charges and ε∞ found by perturbation theory with PBEsol+U, on the crystal as relaxed in PBEsol+U, with a U of 3.5 eV on Nb, so the longitudinal modes and the highest frequency are less sure than the rest.", "The optical frequencies at Γ are without the shift of the longitudinal modes.", "The sums over the modes are given whether or not the crystal survives to each temperature, and leave out anharmonicity, thermal expansion and the spins' part.", "An instability between the calculated wavevectors could be missed, as could a weak one to a uniform strain.", "The Debye temperature is that of a Debye spectrum with the same mean frequency, and can lie far from the usual one, which rests on the sound waves.", "The dispersion's lines are in the reciprocal axes of the conventional cell, and run from Γ up to the wave that doubles the primitive cell. A point with * is interpolated, which is least sure for the lowest branches, and can make a real mode imaginary. At ζ = 0 the longitudinal modes have their shift for that direction. Only the lowest and the highest modes are listed, and … stands for the rest.", "Wavevectors q are in the reciprocal axes of the conventional cell. After ≡ comes the shortest equivalent one.", "The remaining notes are on the crystal's structure and ground state.", "r²SCAN can choose the wrong magnetic order, or give one to a crystal that really has none."], "caution": "The crystal's structure or ground state is in some doubt; see the notes after the results.", "values": {"has_imaginary_modes": false, "highest_frequency_cm-1": 1347, "optical_frequencies_at_gamma_cm-1": [59, 63, 63, 64, 75, 75, 79, 79, 82, 84, 94, 94, 102, 113, 113, 113, 118, 118, 130, 144, 144, 145, 150, 150, 162, 162, 172, 177, 179, 179, 183, 183, 185, 188, 196, 196, 222, 222, 223, 242, 242, 244, 244, 247, 249, 258, 258, 272, 275, 275, 286, 286, 301, 320, 341, 341, 351, 538, 538, 554, 560, 561, 561, 602, 605, 605, 616, 616, 621, 742, 742, 746, 753, 753, 760, 898, 898, 898, 908, 908, 938, 1103, 1103, 1119, 1152, 1152, 1229, 1300, 1300, 1307, 1310, 1310, 1321], "highest_longitudinal_frequency_at_gamma_cm-1": 1347, "frequencies_at_zone_boundary_cm-1": {"q = (1/2, 0, 1/2)": [44, 47, 49, 55, 58, 61, 61, 69, 75, 80, 82, 82, 88, 92, 93, 98, 110, 111, 112, 117, 126, 129, 136, 142, 144, 151, 157, 159, 168, 169, 171, 177, 178, 184, 187, 195, 196, 198, 202, 213, 221, 224, 232, 241, 244, 249, 250, 259, 259, 263, 266, 268, 287, 287, 308, 309, 336, 343, 356, 362, 537, 539, 554, 557, 564, 566, 600, 605, 606, 613, 618, 627, 742, 742, 748, 753, 757, 758, 898, 899, 904, 908, 912, 938, 1106, 1128, 1134, 1145, 1159, 1239, 1294, 1306, 1312, 1313, 1322, 1336], "q = (0, 1/2, 1) ≡ (1/2, 1/2, 0)": [47, 47, 49, 53, 57, 62, 65, 69, 70, 75, 80, 81, 86, 96, 98, 100, 105, 109, 114, 118, 120, 139, 139, 141, 145, 147, 152, 162, 168, 171, 172, 174, 180, 185, 186, 193, 196, 204, 210, 212, 217, 223, 230, 241, 249, 252, 254, 256, 258, 266, 268, 270, 279, 285, 294, 305, 323, 343, 361, 376, 536, 543, 553, 559, 565, 566, 600, 604, 606, 612, 615, 629, 739, 744, 748, 756, 758, 758, 895, 898, 900, 909, 913, 937, 1108, 1114, 1123, 1139, 1146, 1250, 1295, 1296, 1299, 1316, 1340, 1344], "q = (0, 0, 3/2) ≡ (0, 1, 1/2)": [47, 47, 49, 49, 61, 64, 72, 73, 73, 74, 75, 75, 83, 83, 95, 95, 102, 107, 107, 116, 136, 136, 144, 144, 145, 150, 152, 158, 158, 165, 175, 175, 188, 188, 190, 198, 198, 200, 207, 212, 213, 213, 235, 235, 244, 248, 254, 254, 265, 265, 270, 270, 282, 294, 294, 295, 343, 352, 352, 358, 538, 538, 556, 566, 566, 567, 599, 599, 608, 608, 614, 632, 739, 739, 748, 757, 757, 759, 896, 896, 901, 913, 913, 938, 1113, 1113, 1127, 1141, 1141, 1246, 1289, 1299, 1299, 1313, 1344, 1344]}, "dispersion_cm-1": {"(ζ, 0, 0)": {"ζ = 0": [0, 0, 0, 59, 63, 64, 65, 75, 75, 79, 80, 82, 84, 94, 94, 102, 113, 113, 118, 118, "…", 1300, 1307, 1310, 1310, 1321, 1347], "ζ = 3/4*": [45, 47, 50, 56, 60, 64, 68, 69, 71, 72, 77, 81, 86, 91, 95, "…", 1297, 1299, 1318, 1338, 1344], "ζ = 3/2": [47, 47, 49, 53, 57, 62, 65, 69, 70, 75, 80, 81, 86, 96, 98, "…", 1296, 1299, 1316, 1340, 1344]}, "(ζ, ζ, 0)": {"ζ = 0": [0, 0, 0, 59, 63, 64, 65, 75, 75, 79, 80, 82, 84, 94, 94, 102, 113, 113, 118, 118, "…", 1300, 1307, 1310, 1310, 1321, 1347], "ζ = 1/3*": [36, 39, 50, 56, 62, 65, 67, 70, 72, 74, 78, 83, 85, 87, 95, "…", 1298, 1302, 1315, 1335, 1346], "ζ = 1/2": [47, 47, 49, 53, 57, 62, 65, 69, 70, 75, 80, 81, 86, 96, 98, "…", 1296, 1299, 1316, 1340, 1344]}, "(0, 0, ζ)": {"ζ = 0": [0, 0, 0, 59, 63, 63, 65, 75, 75, 79, 79, 82, 86, 94, 94, 102, 113, 113, 114, 118, 118, 144, 144, 145, "…", 1229, 1300, 1300, 1307, 1310, 1310, 1323], "ζ = 3/4*": [45, 45, 56, 57, 57, 61, 63, 63, 67, 82, 82, 82, 90, 90, 103, 104, 104, 113, 117, 117, 121, 132, "…", 1255, 1296, 1296, 1296, 1321, 1335, 1335], "ζ = 3/2": [47, 47, 49, 49, 61, 64, 72, 73, 73, 74, 75, 75, 83, 83, 95, 95, 102, 107, 107, 116, 136, 136, 144, 144, "…", 1246, 1289, 1299, 1299, 1313, 1344, 1344]}}, "density_of_states": {"bin_width_cm-1": 100, "percent_of_modes": [16, 23, 18, 5, 0, 7, 6, 6, 2, 4, 0, 5, 3, 4]}, "mean_frequency_cm-1": 440, "mean_frequency_by_element_cm-1": {"Ba": 98, "Nb": 232, "B": 877, "O": 439}, "debye_temperature_of_the_mean_frequency_K": 844, "widest_gap_cm-1": 165, "branch_groups": [{"branches": 60, "range_cm-1": [0, 383], "kinetic_energy_percent": {"O": 55, "Ba": 35}}, {"branches": 2, "range_cm-1": [536, 543], "kinetic_energy_percent": {"O": 92}}, {"branches": 4, "range_cm-1": [553, 567], "kinetic_energy_percent": {"O": 92}}, {"branches": 6, "range_cm-1": [599, 632], "kinetic_energy_percent": {"O": 89}}, {"branches": 6, "range_cm-1": [739, 760], "kinetic_energy_percent": {"B": 79, "O": 21}}, {"branches": 5, "range_cm-1": [895, 913], "kinetic_energy_percent": {"O": 95}}, {"branches": 1, "range_cm-1": [937, 938], "kinetic_energy_percent": {"O": 100}}, {"branches": 5, "range_cm-1": [1103, 1218], "kinetic_energy_percent": {"B": 71, "O": 29}}, {"branches": 1, "range_cm-1": [1229, 1255], "kinetic_energy_percent": {"B": 68, "O": 32}}, {"branches": 6, "range_cm-1": [1289, 1347], "kinetic_energy_percent": {"B": 74, "O": 26}}], "zero_point_energy_meV_per_atom": 81.8, "vibrational_free_energy_meV_per_atom": {"50 K": 81, "100 K": 79, "200 K": 67, "298 K": 47, "600 K": -46, "1000 K": -221}, "vibrational_entropy_J_per_K_mol_atoms": {"50 K": 2.6, "100 K": 7.4, "200 K": 15.8, "298 K": 22.2, "600 K": 36.0, "1000 K": 47.7}, "isochoric_heat_capacity_J_per_K_mol_atoms": {"50 K": 4.6, "100 K": 9.6, "200 K": 14.6, "298 K": 17.5, "600 K": 21.8, "1000 K": 23.6}, "isochoric_specific_heat_at_298_K_J_per_g_K": 0.397, "mean_on_site_force_constant_N_per_m": {"Ba": 102, "Nb": 394, "B": 589, "O": 277}, "rms_displacement_along_one_axis_at_298_K_Å": {"Ba": 0.101, "Nb": 0.074, "B": 0.09, "O": 0.111}, "rms_displacement_along_one_axis_at_0_K_Å": {"Ba": 0.039, "Nb": 0.034, "B": 0.055, "O": 0.064}, "rms_displacement_by_axis_at_298_K_Å": {"Ba": {"c": 0.098, "perpendicular to c": 0.102}, "Nb": {"c": 0.068, "perpendicular to c": 0.076}, "B": {"c": 0.085, "perpendicular to c": 0.092}, "O": {"c": 0.104, "perpendicular to c": 0.114}}}, "structure": {"cell": {"a": 13.136, "c": 9.599}, "sites": [["Ba", "3a", 0, 0, 0], ["Ba", "18f", 0.0384, 0.4677, 0.3057], ["Nb", "3b", 0, 0, 0.5], ["B", "18f", 0.0582, 0.1936, 0.2513], ["O", "18f", -0.0043, 0.7468, 0.7949], ["O", "18f", 0.0377, 0.1502, 0.3899], ["O", "18f", 0.0417, 0.8656, 0.1717]], "relaxed_in": "r²SCAN", "starting_structure": "a guess, made by putting other elements into another crystal's structure, and relaxing or resizing it with learned potentials"}, "ground_state": {"method": "r²SCAN", "program": "dft", "energy_above_hull_meV_per_atom": 9, "magnetic_order": "ferromagnetic", "kind_of_order_is_decided_in_this_method": false}, "notes_on_the_results": {"notes": ["The zone's boundary is listed only where a wave doubles the cell. The softest mode there has 74% of its kinetic energy on Ba and 15% on O. Ba moves furthest.", "The forces are those of its calculated ferromagnetic order at 0 K.", "The remaining notes are on the crystal's structure and ground state.", "The magnetic order is undecided, since the lowest states are too close to rank with confidence. The spins lie 8.2 Å or more apart and hardly couple, so they would be paramagnetic at all but the lowest temperatures.", "Without a U, the gap in r²SCAN of a compound with moments on an open d shell can be several times too narrow."]}, "run_times": {"this_property": ["r²SCAN single point, 150 runs (spin-polarised): from 90 s (32 atoms, 144 k-points) to 5.5 min (64 atoms, 72 k-points) on 16 vCPUs, summing to 8.4 h.", "PBEsol+U single point, 2 runs (32 atoms, 3×3×3 k-mesh, spin-polarised): 19 to 23 s each on 4 vCPUs (AMD EPYC).", "PBEsol+U single point (32 atoms, 100 k-points, spin-polarised): 30 s on 16 vCPUs (AMD EPYC).", "PBEsol+U search for the lowest filling of the orbitals (32 atoms, 2×2×2 k-mesh, spin-polarised, light settings): 8.9 min on 4 vCPUs (AMD EPYC).", "PBEsol+U relaxation (32 atoms, 3×3×3 k-mesh, spin-polarised, 7 steps): 20 s on 16 vCPUs (AMD EPYC).", "PBEsol+U single point with band energies, 2 runs (32 atoms, 100 k-points, spin-polarised): 27 s (bands at 28 k-points) and 32 s (bands at 48 k-points) on 16 vCPUs (AMD EPYC).", "PBEsol+U DFPT permittivity and Born charges with their ground state (32 atoms, 28 k-points, further k-points of its own for the field's response, spin-polarised): 88 s on 16 vCPUs (AMD EPYC).", "phonopy, phonon spectrum and thermal properties from given force constants (32 atoms): 8 s on 4 vCPUs (AMD EPYC).", "phonopy, phonon density of states from given force constants (32 atoms): 3 s on 4 vCPUs (AMD EPYC).", "phonopy, phonon dispersion from given force constants (32 atoms): 2 s on 4 vCPUs (AMD EPYC).", "Together these used 135 vCPU-hours."]}}